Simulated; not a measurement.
{"series": "Wet etching by H₃O⁺ (hydrolysis), with 4 further water molecules: SiF₃ bound to SiH₃ through a bridge", "what_changes": "the bridge", "about": "These values are gathered from the members' own records, and the series may have further members that aren't given here. A pair of members is compared in the methods that have both. The methods disagree on it if two put it in opposite orders, each by more than any stated margin, and it's otherwise too close to tell if one is within that margin. Signs are counted likewise. A percentage is null where the mean size is within the margin. Agreement between methods doesn't show that they're right.", "quantities": [{"quantity": "the free-energy barrier at 25 °C, in kJ/mol, as the largest rise from the separate reactants, their complex or an intermediate", "methods_and_checks": ["Each cluster is a free molecule, whose name gives the bond that breaks after a dash, or as atoms 1 and 2 of its SMILES, and one step's rate isn't a film's etch rate. The functionals' values are def2-TZVPD single points by PySCF 2.15.1, in SMD water unless another continuum is named, on B3LYP-D4's structures, which a learned potential proposed, and with B3LYP-D4's vibrations. Any CCSD(T) is Psi4 1.11's DLPNO, with MP2's correction to the basis limit and ωB97M-V's solvation. The separate reactants are the cluster alone, and the etchant with its waters, each at 1 mol/L but for water, which is pure. Every method's barrier is along the path whose top is the lowest found by ωB97M-V, though it may start from a minimum beside that path, and every method's highest free energy is on that same path, which needn't be the lowest by the other methods. These calculations missed their check against measurements. ωB97M-V's barriers are 13 kJ/mol (17%) off on average for molecules in water, and order 49 of 53 clearly different pairs rightly, but its differences are about as far off as the measured ones are large. Against films' etch rates it's 27 kJ/mol (30%) off for Si, Ge and their compounds, and 44 (54%) too low for metals' oxides. It orders only 24 of 35 clear pairs of films rightly, and wrongly makes nitride faster than silica in dilute HF, and Ge slower than Si in H₂O₂.", "H₃O⁺ has to stay beside the bond, and one of its own few waters attacks, so its barrier is probably higher than in a bath. ", "Water's own path also runs in such a bath, so a barrier above water's doesn't mean that this etchant slows the step."], "members": [{"member": "SiF₃–OSiH₃", "note": "Associative.", "PBE0-D3(BJ)": 53.9, "r²SCAN-D4": 45.5, "LC-ωPBE-D3(BJ)": 53.7, "CCSD(T)": 66.9, "ωB97M-V in C-PCM": 68.6}, {"member": "SiF₃–NHSiH₃", "note": "Associative.", "ωB97M-V": 38.3, "PBE0-D3(BJ)": 41.2, "r²SCAN-D4": 37.0, "LC-ωPBE-D3(BJ)": 39.3, "ωB97M-V in C-PCM": 58.7}, {"member": "SiF₃–N(SiH₃)₂", "note": "Associative.", "ωB97M-V": 53.9, "PBE0-D3(BJ)": 49.3, "r²SCAN-D4": 45.2, "LC-ωPBE-D3(BJ)": 47.4, "ωB97M-V in C-PCM": 63.1}]}, {"quantity": "the path's highest free energy above the separate reactants at 25 °C, in kJ/mol", "methods_and_checks": ["Each cluster is a free molecule, whose name gives the bond that breaks after a dash, or as atoms 1 and 2 of its SMILES, and one step's rate isn't a film's etch rate. The functionals' values are def2-TZVPD single points by PySCF 2.15.1, in SMD water unless another continuum is named, on B3LYP-D4's structures, which a learned potential proposed, and with B3LYP-D4's vibrations. Any CCSD(T) is Psi4 1.11's DLPNO, with MP2's correction to the basis limit and ωB97M-V's solvation. The separate reactants are the cluster alone, and the etchant with its waters, each at 1 mol/L but for water, which is pure. Every method's barrier is along the path whose top is the lowest found by ωB97M-V, though it may start from a minimum beside that path, and every method's highest free energy is on that same path, which needn't be the lowest by the other methods. These calculations missed their check against measurements. ωB97M-V's barriers are 13 kJ/mol (17%) off on average for molecules in water, and order 49 of 53 clearly different pairs rightly, but its differences are about as far off as the measured ones are large. Against films' etch rates it's 27 kJ/mol (30%) off for Si, Ge and their compounds, and 44 (54%) too low for metals' oxides. It orders only 24 of 35 clear pairs of films rightly, and wrongly makes nitride faster than silica in dilute HF, and Ge slower than Si in H₂O₂.", "H₃O⁺ has to stay beside the bond, and one of its own few waters attacks, so its barrier is probably higher than in a bath. ", "Water's own path also runs in such a bath, so a barrier above water's doesn't mean that this etchant slows the step."], "members": [{"member": "SiF₃–OSiH₃", "PBE0-D3(BJ)": 53.9, "r²SCAN-D4": 45.5, "LC-ωPBE-D3(BJ)": 53.7, "CCSD(T)": 66.9, "ωB97M-V in C-PCM": 68.6}, {"member": "SiF₃–NHSiH₃", "ωB97M-V": 38.3, "PBE0-D3(BJ)": 41.2, "r²SCAN-D4": 37.0, "LC-ωPBE-D3(BJ)": 39.3, "ωB97M-V in C-PCM": 58.7}, {"member": "SiF₃–N(SiH₃)₂", "ωB97M-V": 53.9, "PBE0-D3(BJ)": 49.3, "r²SCAN-D4": 45.2, "LC-ωPBE-D3(BJ)": 47.4, "ωB97M-V in C-PCM": 63.1}]}]}